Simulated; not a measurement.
{"material": "Im-3m Nb(110) on P2/c ScTaO₄(010)", "family": "metals on semiconductors and insulators", "design": {"substrate": "ScTaO4", "film": "Nb", "fit": 1}, "method": "One abrupt interface between two stoichiometric slabs in vacuum, at 0 K, with the film strained to the substrate. Indices are on the axes of each space group's standard setting. Each crystal was relaxed beforehand in r²SCAN+rVV10 in VASP. The learned potential PET-MAD ranked its faces and endings, and with D3 chose the arrangement, and but for magnetic metals and some other magnets set the film's thinning and inner displacements and each slab's far face, which DFT holds as they are. r²SCAN+rVV10 in our DFT code (PAW, 480 eV, dipole correction) relaxed up to 6 Å on each side of the interface, and the same atoms of each slab alone, for up to three pairs of endings. The values are those of the pair with the highest work of separation less the cost of its two cuts, which is the potential's less what the bare slabs gain in DFT. Band edges are those of the unstrained bulk crystals in HSE06, plus any spin–orbit shift from r²SCAN in VASP, lined up by the atoms' potentials in each slab's middle, and followed to the interface along any field there.", "check_against_measurements": {"summary": "The barriers were compared with published measurements on 249 pairs, whatever face was measured and with a pair's two barriers related by its measured gap, and were 0.45 eV off for electrons and 0.53 for holes (root mean square), with the largest misses on wide gaps. Their differences between two substrates under one metal beat predicting none, though for electrons only narrowly without the gaps of over 5 eV, but those between two metals on one substrate didn't: they were 0.44 eV off against 0.38, though 70% of those measured at 0.2 eV or more had the right sign. The works were compared with those of 62 pairs, mostly from liquid drops on ceramics or glass and then raised by 28% (the median by which the solid metals' calculated surface energies exceed their liquids' measured surface tensions), and were 0.76 J/m² too high on average, most of all on nitrides, SiC and diamond, and their differences were worse than predicting none (1.04 against 0.54 J/m²). The dipole is unchecked. Where two metals' barriers were calculated to differ by 0.65 eV or more, the measured difference was typically a third of that, so a ranking of metals is the calculation's, and may not hold in real contacts. The 25 electron barriers that were calculated at 0.6 eV or less, with 1.5 eV or more for holes, were 0.5 eV too low on average. About a fifth of the library was added after this comparison: most of its magnets, ordered alloys and semimetals, every crystal of over 24 atoms, and those with Pr, Nd or a noble gas. Eleven electron barriers with those metals, seven of them Cr's, were then 0.77 eV off, or 0.43 without Cr on BN, which was 2.2 eV too low. Three more were stopped unfinished.", "properties": {"electron barrier": {"bar": "missed, with an error in a change of substrate of 0.63 eV, against a bar of 0.40 and 1.31 for predicting no change", "least_change_taken_as_resolved": "0.65 eV"}, "hole barrier": {"bar": "missed, with an error in a change of substrate of 0.80 eV, against a bar of 0.40 and 1.71 for predicting no change", "least_change_taken_as_resolved": "0.8 eV"}}, "failed": {"a barrier's change between two metals on one substrate": "an error of 0.44 eV, against a bar of 0.40 and 0.38 for predicting no change", "work of separation": "an error in a change of 1.04 J/m², against a bar of 0.45 and 0.54 for predicting no change"}}, "known_limit": "Against measurements of liquid metals on crystals with a gap, this method's works of separation did worse than predicting no change. They are those of ideal, clean faces, and can be many times the measured ones, above all on diamond, SiC and nitrides.", "warnings": ["Nothing tests how far the two crystals would react in time, or whether this interface could be grown. Other faces, endings or oxygen contents can give very different values."], "substrate": {"formula": "ScTaO4", "space_group": "P2/c", "lattice_lengths_A": [4.803, 5.675, 5.108], "face": "(010)", "cells_in_the_ending": 1, "outer_planes_before_relaxing": "O₂, Sc at 0.4 Å, Ta at 1.2 Å, O₂ at 1.6 Å", "on_the_relaxed_bare_face": "each element's outermost atom lies at a depth of 0.0 Å for O, 0.6 Å for Sc and 1.1 Å for Ta", "hse06_gap_eV": 5.79, "r2scan_rvv10_gap_without_spin_orbit_coupling_eV": 4.66, "spin_orbit_coupling_included": true, "bare_ionisation_energy_eV": 8.11, "bare_electron_affinity_eV": 2.32}, "film": {"formula": "Nb", "space_group": "Im-3m", "lattice_lengths_A": [3.294, 3.294, 3.294], "face": "(110)", "cells_in_the_ending": 1, "outer_planes_before_relaxing": "Nb, Nb at 2.3 Å", "note": "The lattice lengths are the unstrained crystal's, and the bare levels the strained film's.", "bare_work_function_eV": 4.57}, "fit": "6 cells of Nb(110) on 2 of ScTaO₄(010), with [1-10] along [100], in 49.1 Å² and 126 atoms; the film is strained by +4.5% and +1.9% in the plane and −4.7% along its normal", "values": {"electron_barrier_eV": 1.29, "hole_barrier_eV": 4.51, "work_of_separation_J_per_m2": 1.95, "shortest_distance_across_A": 2.19, "interface_dipole_eV": 0.97}, "standard_errors": {}, "definitions": {"electron_barrier_eV": "The substrate's conduction edge less the Fermi level.", "hole_barrier_eV": "The Fermi level less the substrate's valence edge.", "work_of_separation_J_per_m2": "The energy to part the interface into two relaxed slabs, with the film still strained.", "shortest_distance_across_A": "The shortest distance between an atom of the substrate and one of the film.", "interface_dipole_eV": "How far joining raises the film's levels against the substrate's, from where a common vacuum level puts them."}, "search": ["the learned potential PET-MAD, with D3's dispersion, relaxed 32 placings, and has a work of separation of 1.98 J/m² for this one", "ScTaO₄ ends, before relaxing and in one cell of its face, in O₂, Sc at 0.4 Å, Ta at 1.2 Å, O₂ at 1.6 Å"], "other_endings": [], "bonding": "shortest distance across 2.19 Å (Nb–O, the film's atom first); contacts within 1.17 times their covalent radii and 0.7 Å of both atoms' shortest: Nb–O 16.3 per nm² at 2.19–2.27 Å, Nb–Ta 2.0 per nm² at 2.87 Å, Nb–Sc 4.1 per nm² at 2.89–2.91 Å", "structure": {"cell_A": [[4.803, 0.0, 0.0], [0.26, 10.214, 0.0], [0.0, 0.0, 46.08]], "symbols": "O O Sc Ta O O O O Ta Sc O O O O Sc Ta O O O O Ta Sc O O O O Sc Ta O O O O Ta Sc O O O O Sc Ta O O O O Ta Sc O O O O Sc Ta O O O O Ta Sc O O O O Sc Ta O O O O Ta Sc O O O O Sc Ta O O O O Ta Sc O O O O Sc Ta O O O O Ta Sc O O Nb Nb Nb Nb Nb Nb Nb Nb Nb Nb Nb Nb Nb Nb Nb Nb Nb Nb Nb Nb Nb Nb Nb Nb Nb Nb Nb Nb Nb Nb", "substrate_atoms": 96, "positions_from_the_learned_potential_A": [[1.29, 2.29, 7.06], [3.56, 0.28, 7.06], [4.89, 3.84, 7.67], [2.42, 1.28, 8.14], [1.44, 4.84, 8.68], [3.54, 2.83, 8.68], [3.47, 0.29, 9.83], [1.39, 2.27, 9.83], [2.5, 3.83, 10.29], [0.03, 1.28, 11.05], [3.74, 3.02, 11.44], [1.25, 4.64, 11.45], [1.19, 2.07, 12.72], [3.68, 0.48, 12.72], [4.9, 3.83, 13.08], [2.43, 1.28, 13.9], [1.48, 4.78, 14.31], [3.52, 2.88, 14.31], [3.46, 0.33, 15.51], [1.41, 2.23, 15.51], [2.5, 3.83, 15.92], [4.84, 1.28, 16.74], [3.75, 3.04, 17.1], [1.25, 4.62, 17.1], [1.19, 2.07, 18.4], [3.68, 0.48, 18.4], [4.9, 3.83, 18.75], [2.43, 1.28, 19.58], [1.48, 4.78, 19.99], [3.52, 2.88, 19.99], [3.46, 0.33, 21.18], [1.41, 2.23, 21.18], [2.5, 3.83, 21.59], [4.84, 1.28, 22.42], [3.75, 3.04, 22.77], [1.25, 4.62, 22.77], [1.18, 2.1, 24.05], [3.68, 0.46, 24.02], [4.89, 3.83, 24.41], [2.42, 1.24, 25.15], [1.38, 4.86, 25.78], [3.58, 2.79, 25.72], [3.48, 0.24, 26.68], [1.42, 2.25, 26.76], [2.52, 3.77, 27.28], [4.81, 1.23, 27.72], [3.69, 2.8, 28.56], [1.32, 4.7, 28.57], [1.42, 7.39, 7.06], [3.69, 5.39, 7.06], [5.02, 8.94, 7.67], [2.55, 6.39, 8.14], [1.57, 9.95, 8.68], [3.67, 7.94, 8.68], [3.6, 5.4, 9.83], [1.52, 7.38, 9.83], [2.63, 8.94, 10.29], [0.16, 6.38, 11.05], [3.87, 8.13, 11.44], [1.38, 9.74, 11.45], [1.32, 7.18, 12.72], [3.81, 5.59, 12.72], [5.03, 8.94, 13.08], [2.56, 6.38, 13.9], [1.61, 9.89, 14.31], [3.65, 7.99, 14.31], [3.59, 5.43, 15.51], [1.54, 7.33, 15.51], [2.63, 8.94, 15.92], [4.97, 6.38, 16.74], [3.88, 8.14, 17.1], [1.38, 9.73, 17.1], [1.32, 7.18, 18.4], [3.81, 5.59, 18.4], [5.03, 8.94, 18.75], [2.56, 6.38, 19.58], [1.61, 9.89, 19.99], [3.65, 7.99, 19.99], [3.59, 5.43, 21.18], [1.54, 7.33, 21.18], [2.63, 8.94, 21.59], [4.97, 6.38, 22.42], [3.88, 8.14, 22.77], [1.38, 9.73, 22.77], [1.32, 7.18, 24.07], [3.8, 5.56, 24.06], [0.23, 8.94, 24.4], [2.57, 6.4, 25.2], [1.59, 9.9, 25.68], [3.74, 7.91, 25.7], [3.58, 5.3, 26.76], [1.65, 7.37, 26.83], [2.74, 8.93, 27.36], [0.26, 6.26, 27.64], [3.91, 7.74, 28.4], [1.35, 9.85, 28.38], [4.9, 5.46, 39.02], [4.94, 7.17, 36.9], [4.9, 5.47, 34.64], [4.96, 7.21, 32.37], [0.21, 5.36, 30.41], [2.54, 7.16, 39.02], [2.58, 8.87, 36.9], [2.54, 7.17, 34.64], [2.57, 8.86, 32.27], [2.72, 7.13, 30.17], [4.99, 8.86, 39.02], [4.77, 0.36, 36.9], [4.98, 8.87, 34.64], [4.74, 0.3, 32.4], [4.93, 8.89, 29.97], [2.37, 0.35, 39.02], [2.41, 2.06, 36.9], [2.37, 0.36, 34.64], [2.4, 2.02, 32.45], [2.26, 0.32, 30.14], [4.81, 2.05, 39.02], [4.85, 3.76, 36.9], [4.81, 2.06, 34.64], [4.86, 3.76, 32.48], [4.75, 2.11, 30.44], [2.46, 3.76, 39.02], [2.5, 5.46, 36.9], [2.45, 3.76, 34.64], [2.52, 5.49, 32.43], [2.47, 3.73, 30.2]], "relaxed_positions_A": [[1.29, 2.29, 7.06], [3.56, 0.28, 7.06], [4.89, 3.84, 7.67], [2.42, 1.28, 8.14], [1.44, 4.84, 8.68], [3.54, 2.83, 8.68], [3.47, 0.29, 9.83], [1.39, 2.27, 9.83], [2.5, 3.83, 10.29], [0.03, 1.28, 11.05], [3.74, 3.02, 11.44], [1.25, 4.64, 11.45], [1.19, 2.07, 12.72], [3.68, 0.48, 12.72], [4.9, 3.83, 13.08], [2.43, 1.28, 13.9], [1.48, 4.78, 14.31], [3.52, 2.88, 14.31], [3.46, 0.33, 15.51], [1.41, 2.23, 15.51], [2.5, 3.83, 15.92], [4.84, 1.28, 16.74], [3.75, 3.04, 17.1], [1.25, 4.62, 17.1], [1.19, 2.07, 18.4], [3.68, 0.48, 18.4], [4.9, 3.83, 18.75], [2.43, 1.28, 19.58], [1.48, 4.78, 19.99], [3.52, 2.88, 19.99], [3.46, 0.33, 21.18], [1.41, 2.23, 21.18], [2.5, 3.83, 21.59], [4.84, 1.28, 22.42], [3.75, 3.04, 22.77], [1.25, 4.62, 22.77], [1.19, 2.1, 24.03], [3.67, 0.46, 24.03], [4.9, 3.83, 24.45], [2.41, 1.24, 25.19], [1.38, 4.88, 25.76], [3.61, 2.78, 25.73], [3.4, 0.24, 26.76], [1.42, 2.3, 26.74], [2.52, 3.8, 27.29], [4.8, 1.28, 27.69], [3.71, 2.87, 28.57], [1.31, 4.7, 28.59], [1.42, 7.39, 7.06], [3.69, 5.39, 7.06], [5.02, 8.94, 7.67], [2.55, 6.39, 8.14], [1.57, 9.95, 8.68], [3.67, 7.94, 8.68], [3.6, 5.4, 9.83], [1.52, 7.38, 9.83], [2.63, 8.94, 10.29], [0.16, 6.38, 11.05], [3.87, 8.13, 11.44], [1.38, 9.74, 11.45], [1.32, 7.18, 12.72], [3.81, 5.59, 12.72], [5.03, 8.94, 13.08], [2.56, 6.38, 13.9], [1.61, 9.89, 14.31], [3.65, 7.99, 14.31], [3.59, 5.43, 15.51], [1.54, 7.33, 15.51], [2.63, 8.94, 15.92], [4.97, 6.38, 16.74], [3.88, 8.14, 17.1], [1.38, 9.73, 17.1], [1.32, 7.18, 18.4], [3.81, 5.59, 18.4], [5.03, 8.94, 18.75], [2.56, 6.38, 19.58], [1.61, 9.89, 19.99], [3.65, 7.99, 19.99], [3.59, 5.43, 21.18], [1.54, 7.33, 21.18], [2.63, 8.94, 21.59], [4.97, 6.38, 22.42], [3.88, 8.14, 22.77], [1.38, 9.73, 22.77], [1.32, 7.19, 24.04], [3.8, 5.56, 24.03], [0.23, 8.94, 24.44], [2.58, 6.41, 25.2], [1.53, 9.94, 25.68], [3.73, 7.92, 25.68], [3.58, 5.33, 26.73], [1.61, 7.39, 26.78], [2.67, 8.92, 27.42], [0.25, 6.27, 27.67], [3.95, 7.81, 28.36], [1.3, 9.92, 28.36], [4.93, 5.46, 39.02], [4.97, 7.16, 36.89], [4.93, 5.47, 34.63], [4.99, 7.23, 32.42], [0.25, 5.4, 30.44], [2.57, 7.16, 39.02], [2.61, 8.87, 36.89], [2.57, 7.17, 34.63], [2.61, 8.86, 32.31], [2.75, 7.13, 30.14], [5.02, 8.86, 39.02], [4.8, 0.36, 36.89], [5.01, 8.87, 34.63], [4.78, 0.29, 32.42], [5.02, 8.86, 29.99], [2.4, 0.35, 39.02], [2.44, 2.06, 36.89], [2.39, 0.36, 34.63], [2.42, 2.02, 32.46], [2.24, 0.37, 30.14], [4.84, 2.05, 39.02], [4.88, 3.76, 36.89], [4.84, 2.06, 34.63], [4.89, 3.76, 32.49], [4.73, 2.11, 30.45], [2.48, 3.76, 39.02], [2.52, 5.46, 36.89], [2.48, 3.76, 34.63], [2.55, 5.49, 32.45], [2.49, 3.75, 30.17]], "largest_force_eV_per_A": 0.047}, "run_times": ["structure search with the learned potential PET-MAD and D3 (126 atoms): 150 s on 16 vCPUs (Intel Xeon).", "r²SCAN+rVV10 potentials and edges of a bulk crystal in our DFT code (12 atoms): 5 s on 16 vCPUs (AMD EPYC).", "HSE06 band edges of a bulk crystal in our DFT code (12 atoms): 11 s on 16 vCPUs (AMD EPYC).", "r²SCAN+rVV10 relaxation of a slab in our DFT code, 3 runs (30 to 126 atoms): 24 to 314 s each on 16 vCPUs (AMD EPYC).", "r²SCAN+rVV10 single point of a slab in our DFT code, 3 runs (30 to 126 atoms): 35 to 250 s each on 16 vCPUs (AMD EPYC)."]}